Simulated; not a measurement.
{"series": "Guests on sites of Al at the coherent twin boundary on (1 1 1) in L1₂ Al3Sc", "what_changes": "the guest", "about": "These values are gathered from the members' own records, and the series may have further members that aren't given here. A pair of members is compared in the methods that have both. The methods disagree on it if two put it in opposite orders, each by more than any stated margin, and it's otherwise too close to tell if one is within that margin. Signs are counted likewise. A percentage is null where the mean size is within the margin. Agreement between methods doesn't show that they're right.", "quantities": [{"quantity": "the segregation energy on the site nearest the fault's middle, in eV", "methods_and_checks": ["Each energy is against a site far from the fault, and is negative where the fault binds the guest. r²SCAN relaxed a member in VASP 6.6.1, with plane waves and PAW, and any other functional is a single point on that structure, scaled to its own volume but for HSE06 and TASK. These segregation energies haven't been checked against measurements. Any checks and tests that are quoted were made in another program, our DFT code, on like cells. On six nonmagnetic solutes in metals, the two programs' segregation energies differed on average by 0.005 eV (6%) in r²SCAN, and 0.006 (9%) in PBEsol and RPBE."], "members": [{"member": "a vacancy of Al", "r2SCAN": -0.136, "PBEsol": -0.137, "RPBE": -0.123}, {"member": "Mg on a site of Al", "note": "The two farthest sites differ by 0.013 eV, or 32% of the largest energy near the fault, so the reference is that uncertain.", "r2SCAN": 0.04, "PBEsol": 0.021, "RPBE": 0.039}, {"member": "Si on a site of Al", "r2SCAN": -0.164, "PBEsol": -0.111, "RPBE": -0.15}, {"member": "Sc on a site of Al", "r2SCAN": 0.048, "PBEsol": 0.02, "RPBE": 0.047}, {"member": "Ni on a site of Al", "r2SCAN": -0.17, "PBEsol": -0.153, "RPBE": -0.141}, {"member": "Cu on a site of Al", "r2SCAN": -0.117, "PBEsol": -0.107, "RPBE": -0.093}, {"member": "Ga on a site of Al", "r2SCAN": -0.039, "PBEsol": -0.034, "RPBE": -0.028}, {"member": "Ge on a site of Al", "r2SCAN": -0.11, "PBEsol": -0.078, "RPBE": -0.091}, {"member": "Nb on a site of Al", "note": "The two farthest sites differ by 0.022 eV, or 31% of the largest energy near the fault, so the reference is that uncertain.", "r2SCAN": -0.016, "PBEsol": -0.033, "RPBE": -0.027}, {"member": "Mo on a site of Al", "r2SCAN": -0.098, "PBEsol": -0.106, "RPBE": -0.101}, {"member": "Ru on a site of Al", "r2SCAN": -0.209, "PBEsol": -0.204, "RPBE": -0.189}, {"member": "Pd on a site of Al", "r2SCAN": -0.129, "PBEsol": -0.128, "RPBE": -0.113}, {"member": "Ta on a site of Al", "r2SCAN": -0.009, "PBEsol": -0.024, "RPBE": -0.019}, {"member": "W on a site of Al", "r2SCAN": -0.083, "PBEsol": -0.092, "RPBE": -0.088}], "agreement": {"margin": 0.01, "all methods": {"on_each_member's_sign": {"agree": 13, "disagree": 0, "too_close_to_tell": 1}, "on_each_pair's_order": {"agree": 76, "disagree": 4, "too_close_to_tell": 11}}, "PBEsol against r2SCAN": {"on_each_member's_sign": {"agree": 13, "disagree": 0, "too_close_to_tell": 1}, "on_each_pair's_order": {"agree": 77, "disagree": 4, "too_close_to_tell": 10}, "mean_difference": 0.00186, "mean_absolute_difference_as_percent_of_the_mean_size": 16.1, "mean_absolute_difference_in_changes_between_members_as_percent_of_their_mean_size": 26.1}, "RPBE against r2SCAN": {"on_each_member's_sign": {"agree": 13, "disagree": 0, "too_close_to_tell": 1}, "on_each_pair's_order": {"agree": 80, "disagree": 0, "too_close_to_tell": 11}, "mean_difference": 0.00821, "mean_absolute_difference_as_percent_of_the_mean_size": 12.9, "mean_absolute_difference_in_changes_between_members_as_percent_of_their_mean_size": 16.6}}}, {"quantity": "the segregation energy on the next site, 2.3 Å from the fault's middle, in eV", "methods_and_checks": ["Each energy is against a site far from the fault, and is negative where the fault binds the guest. r²SCAN relaxed a member in VASP 6.6.1, with plane waves and PAW, and any other functional is a single point on that structure, scaled to its own volume but for HSE06 and TASK. These segregation energies haven't been checked against measurements. Any checks and tests that are quoted were made in another program, our DFT code, on like cells. On six nonmagnetic solutes in metals, the two programs' segregation energies differed on average by 0.005 eV (6%) in r²SCAN, and 0.006 (9%) in PBEsol and RPBE."], "members": [{"member": "a vacancy of Al", "r2SCAN": 0.045, "PBEsol": 0.036, "RPBE": 0.037}, {"member": "Mg on a site of Al", "note": "The two farthest sites differ by 0.013 eV, or 32% of the largest energy near the fault, so the reference is that uncertain.", "r2SCAN": 0.014, "PBEsol": 0.01, "RPBE": 0.015}, {"member": "Si on a site of Al", "r2SCAN": 0.015, "PBEsol": 0.011, "RPBE": 0.008}, {"member": "Sc on a site of Al", "r2SCAN": -0.069, "PBEsol": -0.075, "RPBE": -0.059}, {"member": "Ni on a site of Al", "r2SCAN": 0.048, "PBEsol": 0.047, "RPBE": 0.048}, {"member": "Cu on a site of Al", "r2SCAN": 0.034, "PBEsol": 0.032, "RPBE": 0.034}, {"member": "Ga on a site of Al", "r2SCAN": 0.023, "PBEsol": 0.019, "RPBE": 0.02}, {"member": "Ge on a site of Al", "r2SCAN": 0.039, "PBEsol": 0.03, "RPBE": 0.03}, {"member": "Nb on a site of Al", "note": "The two farthest sites differ by 0.022 eV, or 31% of the largest energy near the fault, so the reference is that uncertain.", "r2SCAN": -0.071, "PBEsol": -0.063, "RPBE": -0.049}, {"member": "Mo on a site of Al", "r2SCAN": -0.041, "PBEsol": -0.037, "RPBE": -0.024}, {"member": "Ru on a site of Al", "r2SCAN": 0.047, "PBEsol": 0.043, "RPBE": 0.05}, {"member": "Pd on a site of Al", "r2SCAN": 0.09, "PBEsol": 0.082, "RPBE": 0.083}, {"member": "Ta on a site of Al", "r2SCAN": -0.082, "PBEsol": -0.072, "RPBE": -0.059}, {"member": "W on a site of Al", "r2SCAN": -0.052, "PBEsol": -0.046, "RPBE": -0.034}], "agreement": {"margin": 0.01, "all methods": {"on_each_member's_sign": {"agree": 12, "disagree": 0, "too_close_to_tell": 2}, "on_each_pair's_order": {"agree": 75, "disagree": 0, "too_close_to_tell": 16}}, "PBEsol against r2SCAN": {"on_each_member's_sign": {"agree": 13, "disagree": 0, "too_close_to_tell": 1}, "on_each_pair's_order": {"agree": 76, "disagree": 0, "too_close_to_tell": 15}, "mean_difference": -0.00164, "mean_absolute_difference_as_percent_of_the_mean_size": 11.8, "mean_absolute_difference_in_changes_between_members_as_percent_of_their_mean_size": 11.3}, "RPBE against r2SCAN": {"on_each_member's_sign": {"agree": 13, "disagree": 0, "too_close_to_tell": 1}, "on_each_pair's_order": {"agree": 75, "disagree": 0, "too_close_to_tell": 16}, "mean_difference": 0.00429, "mean_absolute_difference_as_percent_of_the_mean_size": 19.1, "mean_absolute_difference_in_changes_between_members_as_percent_of_their_mean_size": 21.2}}}]}